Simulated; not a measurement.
{"formula": "Ca2ZrIr3", "space_group": "P6_3/mmc", "property": "plasma frequency and Fermi velocity", "method": {"name": "r²SCAN", "program": "The DFT code and BoltzTraP2 26.3.1", "known_error": "In our tests on 28 metals, its plasma frequencies missed the measured ones by 13% in the median and were mostly too high, most of all in the magnets Fe and FeSn, at 1.7 and 2.6 times the measured."}, "notes": ["BoltzTraP2 interpolated the bands from 1224 irreducible k-points. The sums over the Fermi surface are at 300 K, without spin–orbit coupling. The plasma frequency is Drude's, unscreened. All electrons are taken to have one mean free path λ, which isn't calculated. Correlations that make electrons heavier are left out."], "structure": {"cell": {"a": 5.716, "c": 8.215}, "sites": [["Ca", "4f", "1/3", "2/3", 0.0702], ["Zr", "2a", 0, 0, 0], ["Ir", "6h", 0.8232, 0.6464, 0.25]], "relaxed_in": "r²SCAN", "starting_structure": "a guess, made by putting other elements into another crystal's structure, and relaxing or resizing it with learned potentials"}, "values": {"plasma_frequency_eV": 3.7, "rms_fermi_velocity_1e5_m_per_s": 3.5, "resistivity_times_mean_free_path_1e-16_ohm_m2": 14.4, "lowest_plasma_frequency_eV": 3.65, "highest_plasma_frequency_eV": 3.81, "resistivity_times_mean_free_path_along_best_axis_1e-16_ohm_m2": 14.2, "resistivity_times_mean_free_path_along_worst_axis_1e-16_ohm_m2": 14.5}, "ground_state": {"method": "r²SCAN", "program": "dft", "energy_above_hull_meV_per_atom": 0, "magnetic_order": "none"}, "notes_on_the_results": {"notes": ["The plasma frequency is 3.65 eV in the ab plane and 3.81 along c, with a root mean square of 3.70. On their own k-mesh, these sums have 0.83 states per eV and atom at the Fermi level.", "The resistivity times λ is 14.5 × 10⁻¹⁶ Ω m² in the ab plane and 14.2 along c, with a harmonic mean of 14.4."]}, "run_times": {"this_property": ["r²SCAN single point with band energies (12 atoms, 245 k-points, bands at 40 k-points): 19 s on 4 vCPUs (AMD EPYC).", "r²SCAN single point with band energies, 9 runs (12 atoms, 245 k-points): from 9 s (bands at 95 k-points) to 30 s (bands at 320 k-points) on 16 vCPUs (AMD EPYC), summing to 3.2 min.", "BoltzTraP2, band interpolation and Boltzmann transport, 5 runs (12 atoms): from 6 s (8 bands, 40 irreducible k-points) to 21 s (9 bands, 1,224 irreducible k-points) on 4 vCPUs (AMD EPYC), summing to 47 s.", "Together these used 56 vCPU-minutes."]}}